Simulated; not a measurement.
{"formula": "CsScSe4", "space_group": "P4/nbm", "property": "effective masses", "method": {"name": "r²SCAN+rVV10 without spin–orbit coupling or phonons, as the bare bands' conductivity masses, averaged over each edge's carriers at 300 K", "program": "The DFT code and BoltzTraP2 26.3.1"}, "notes": ["A carrier's mass is the harmonic mean over directions.", "The distance to the next band is the least at one k-point, among the states within 0.1 eV of the edge.", "Values are capped at 50 mₑ. A heavier mass is only rough, and the interpolation's noise can make it far too light.", "Coordinates of k are in the reciprocal axes of the conventional cell."], "caution": "Some of these results are doubtful; see the notes after them.", "structure": {"origin_choice": 2, "cell": {"a": 6.09, "c": 8.794}, "sites": [["Cs", "2a", 0.25, 0.25, 0], ["Sc", "2b", 0.25, 0.25, 0.5], ["Se", "8m", 0.1105, 0.8895, 0.3177]], "relaxed_in": "r²SCAN+rVV10", "starting_structure": "a guess, made by putting other elements into a structure that a learned potential had relaxed, and scaling its cell"}, "values": {"electron_mass_mₑ": 0.65, "electron_masses_by_direction_mₑ": {"in the ab plane": 0.46, "along c": 4.2}, "electron_density_of_states_mass_mₑ": 2.5, "effective_density_of_conduction_states_at_300_K_per_cm3": 9.7e+19, "conduction_bottom_at": "near k = (0.29, 0.29, 0)", "distance_to_the_next_conduction_band_eV": 0.26, "hole_mass_mₑ": 0.44, "hole_masses_by_direction_mₑ": {"in the ab plane": 0.3, "along c": "over 50"}, "hole_density_of_states_mass_mₑ": 1.1, "effective_density_of_valence_states_at_300_K_per_cm3": 3.1e+19, "valence_top_at": "Γ", "distance_to_the_next_valence_band_eV": 0.87}, "ground_state": {"method": "r²SCAN+rVV10", "program": "dft", "energy_above_hull_meV_per_atom": 34, "magnetic_order": "none"}, "notes_on_the_results": {"notes": ["Holes, whose edge lies at Γ: 0.30 mₑ in the ab plane and 270 along c, with a harmonic mean of 0.44. Their density-of-states mass, with all bands and valleys, is 1.15 mₑ. At the edge's own wavevector, the next band lies 0.95 eV lower. Among the states within 0.1 eV of the edge, that vertical distance falls to about 0.87 eV.", "The gap of these bands, 0.47 eV, is well under HSE06's with spin–orbit coupling, 0.92, so a light band's mass is probably too light.", "The remaining notes are on the crystal's structure and ground state.", "In r²SCAN+rVV10, a gap as narrow as this crystal's is often half the real one, or less."], "on_the_method": {"known_error": "These bands' gap is far from HSE06's, which our tests don't cover, and a light band's mass can then be off by a factor of two or more."}}, "run_times": {"this_property": ["r²SCAN+rVV10 single point with band energies, 2 runs (12 atoms, 64 k-points): 12 s (bands at 1 k-point) and 26 s (bands at 24 k-points) on 4 vCPUs (Intel Xeon).", "r²SCAN+rVV10 single point with band energies, 5 runs (12 atoms, 64 k-points): from 18 s (bands at 253 k-points) to 24 s (bands at 246 k-points) on 16 vCPUs (Intel Xeon), summing to 1.8 min.", "BoltzTraP2, band interpolation and Boltzmann transport (12 atoms, 5 bands, 628 irreducible k-points): 10 s on 4 vCPUs (AMD EPYC).", "Together these used 32 vCPU-minutes."]}}